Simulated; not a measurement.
{"property": "how strain changes a point defect's energies", "host": "silicon", "formula": "Si", "defect": "Sb on a site of Si paired with an interstitial Si", "symbol": "Sb_Si–Si_i", "method": "Plane-wave PAW DFT, in a supercell of 256 sites with one k-point away from Γ, Gaussian smearing of 0.01 eV and no symmetry, at 0 K and without vibrations, dispersion or spin–orbit coupling. Each charge starts from its own lowest site, structure and spin, which a search of many sites, rebonded shapes and random moves had found in r²SCAN and HSE06, without strain and with an older build. Other low shapes or spins were tried again here, and any that came lower was taken. HSE06 relaxed the atoms to 0.005 eV/Å without strain, and to 0.01 at each strain of the series. DD-r²SCAN and r²SCAN each moved the atoms again, without strain. Each method has its own lattice and elastic constants, and its cutoff's middle is 390 eV in HSE06, 450 eV in DD-r²SCAN and 450 eV in r²SCAN. DD-r²SCAN is a dielectric-dependent global hybrid on r²SCAN, whose 8.5% of exact exchange is the inverse of r²SCAN's optical permittivity. G₀W₀ gives only the slope of the host's gap, on r²SCAN's orbitals and lattice and among 6×6×6 k-points, and warned that its gap or screening isn't converged. Each relaxed cell was searched for lower electronic states, with an open shell's net spin held. A strained one starts from the unstrained structure and magnetic order, so another form may come lower under strain. Dipoles come from the stress less the perfect supercell's, averaged over the defect's own symmetry.", "known_error": "Against measurements, and as a share of their mean size, HSE06 missed the volumes of 12 dopants in Si, Ge, GaAs and diamond by 20% on average, the pressure shifts of 16 levels in Si, Ge, GaAs and InP by 19%, and the traceless dipoles of 6 defects in Si and diamond by 26%, with every clear sign right. Most of those levels' shifts are largely the band's own. No other host was checked, and so no oxide or nitride.", "definitions": "Strain and stress are positive in tension. The conventional cell's a lies along x and its b in the plane of x and y, and tensors are listed as xx, yy, zz, yz, xz and xy. The elastic dipole is minus the formation energy's slope in the strain, with the atoms' chemical potentials fixed. The relaxation volume is that energy's slope in the pressure, where 1 Å³ is 6.24 meV/GPa. It's the crystal's change of volume at a fixed number of sites. An atom's listed neighbours are only its nearest, and may leave out bonds that are over about a tenth longer. Under biaxial strain the crystal is a film on the named plane with a free face, and under uniaxial stress a bar along the named direction with free sides, both by linear elasticity. Slopes are for the printed orientation under each equivalent plane or direction. The series takes at each sign the one that lowers the energy most, as if the defect could turn.", "notes": ["By the search it can also take the charge -1, +1, +2 and +3, at which it wasn't strained."], "host_crystal": {"space_group": "Fd-3m", "a_b_c_Å": {"HSE06": [5.439, 5.439, 5.439], "DD-r²SCAN": [5.438, 5.438, 5.438], "r²SCAN": [5.444, 5.444, 5.444]}, "volume_per_atom_Å3": {"HSE06": 20.11, "DD-r²SCAN": 20.1, "r²SCAN": 20.17}, "bulk_modulus_GPa": {"HSE06": 98, "DD-r²SCAN": 99, "r²SCAN": 97}, "elastic_constants_in_HSE06_GPa": {"C11": 169, "C12": 63, "C44": 81}, "band_gap_eV": {"HSE06": 1.14, "DD-r²SCAN": 1.13, "r²SCAN": 0.77}, "gap_under_pressure_meV_per_GPa": {"HSE06": -17.8, "DD-r²SCAN": -17.0, "r²SCAN": -17.7, "G₀W₀": -15.4}}, "states": [{"charge": 0, "net_spin_μB": 1, "structure_in_HSE06": {"point_group_within_0.04_Å": "m", "in_words": "One Sb lies between the sites, with 2 Si at 2.45 to 2.47 Å. One Si lies between the sites, with 3 Si at 2.29 to 2.34 Å and 1 Sb at 2.45 Å. One Si lies between the sites, with 4 Si at 2.29 to 2.44 Å. A site of Si, which in the perfect crystal has 4 neighbours at a mean 2.35 Å, is empty, with 2 Si at 2.62 Å and 1 Si at 2.79 Å from its middle. A site of Si, which in the perfect crystal has 4 neighbours at a mean 2.35 Å, is empty, with 3 Si at 2.25 to 2.36 Å from its middle. The host's other largest moves are Si by 1.00 Å, Si by 0.44 Å and Si by 0.33 Å. The largest moments, in μB, are 0.37 on Sb.", "nearest_atoms_Å": ["Si 0.34 1.64 0.34", "Sb 0.73 -0.75 0.73", "Si -1.41 -0.97 -1.41", "Si -1.30 1.31 -1.30", "Si 2.30 2.32 -0.63", "Si -0.63 2.32 2.30", "Si 0.71 -2.03 -1.98", "Si -1.98 -2.03 0.71", "Si -3.13 -0.95 -3.13", "Si 2.48 -0.88 2.48"]}, "elastic_dipole_eV": {"HSE06": [8.0, 27.3, 8.0, 4.2, -0.6, 4.2], "DD-r²SCAN": [8.4, 28.5, 8.4, 4.1, -0.6, 4.1], "r²SCAN": [8.2, 27.9, 8.2, 3.9, -0.6, 3.9]}, "relaxation_volume_Å3": {"HSE06": 23.6, "DD-r²SCAN": 24.5, "r²SCAN": 24.5}, "slopes_of_the_formation_energy": {"meV_per_%_of_biaxial_strain": {"(0 0 1), (1 0 0)": {"HSE06": -294, "DD-r²SCAN": -307, "r²SCAN": -301}, "(0 1 0)": {"HSE06": 42, "DD-r²SCAN": 41, "r²SCAN": 40}}, "meV_per_%_of_strain_under_uniaxial_stress": {"[1 1 0], [0 1 1]": {"HSE06": -182, "DD-r²SCAN": -187, "r²SCAN": -183}, "[1 -1 0], [0 1 -1]": {"HSE06": -93, "DD-r²SCAN": -100, "r²SCAN": -100}, "[1 0 -1]": {"HSE06": 14, "DD-r²SCAN": 13, "r²SCAN": 13}, "[1 0 1]": {"HSE06": 26, "DD-r²SCAN": 25, "r²SCAN": 25}}}}], "agreement_of_the_methods": "Each of the defect's volumes and slopes has 3 methods. Of the 7 that aren't close to zero, they agree on every sign, and their range is a median 4% of the largest size.", "series_in_HSE06": {"hydrostatic_pressure": {"volume_change_%": [-1.5, 0.0, 1.5], "pressure_GPa": [1.52, 0.0, -1.42], "band_gap_eV": [1.109, 1.136, 1.162], "charge_0": {"change_in_formation_energy_meV": [218, 0, -215], "mean_distance_from_Sb_to_its_2_nearest_Si_Å": [2.456, 2.462, 2.468], "mean_distance_from_Si_to_its_3_nearest_Si_Å": [2.3, 2.309, 2.317], "mean_distance_from_Si_to_its_4_nearest_Si_Å": [2.385, 2.398, 2.41]}}, "biaxial_strain_on_(0 0 1)_unless_another_is_named": {"strain_%": [-2.0, -1.0, 0.0, 1.0, 2.0], "stress_GPa": [-3.92, -1.9, 0.0, 1.8, 3.49], "volume_change_per_unit_strain": 1.26, "band_gap_eV": [0.89, 1.015, 1.136, 0.965, 0.799], "charge_0": {"plane": ["(0 1 0)", "(0 1 0)", null, "(0 0 1)", "(0 0 1)"], "change_in_formation_energy_meV": [-99, -46, 0, -299, -607], "mean_distance_from_Sb_to_its_2_nearest_Si_Å": [2.452, 2.457, 2.462, 2.467, 2.473], "mean_distance_from_Si_to_its_3_nearest_Si_Å": [2.29, 2.299, 2.309, 2.315, 2.321], "mean_distance_from_Si_to_its_4_nearest_Si_Å": [2.374, 2.386, 2.398, 2.408, 2.418]}}, "uniaxial_stress_along_[1 1 0]_unless_another_is_named": {"strain_%": [-1.0, 0.0, 1.0], "stress_GPa": [-1.76, 0.0, 1.7], "volume_change_per_unit_strain": 0.59, "band_gap_eV": [1.027, 1.136, 1.048], "charge_0": {"direction": ["[1 0 1]", null, "[1 1 0]"], "change_in_formation_energy_meV": [-27, 0, -188], "mean_distance_from_Sb_to_its_2_nearest_Si_Å": [2.458, 2.462, 2.464], "mean_distance_from_Si_to_its_3_nearest_Si_Å": [2.307, 2.309, 2.312], "mean_distance_from_Si_to_its_4_nearest_Si_Å": [2.392, 2.398, 2.401]}}}, "run_times": ["r²SCAN relaxation and search for lower states of the perfect supercell, in the DFT code (256 atoms): 158 s on 16 vCPUs (AMD EPYC).", "r²SCAN relaxation, in the DFT code, 3 runs (257 atoms): 357 to 424 s each on 8 vCPUs (AMD EPYC 9755, Intel Xeon).", "HSE06 relaxation and search for lower states of the perfect supercell, in the DFT code (256 atoms): 30 s on one H200.", "HSE06 relaxation, in the DFT code, 2 runs (257 atoms): 21 s each on one H100.", "HSE06 relaxation and search for lower states, in the DFT code (257 atoms): 40 s on one H100.", "HSE06 relaxations and searches for lower states under strain of the perfect supercell, in the DFT code, 3 runs (256 atoms): 59 to 105 s each on one H100.", "HSE06 relaxations and searches for lower states under strain of the perfect supercell, in the DFT code, 2 runs (256 atoms): 61 to 62 s each on one H200.", "HSE06 relaxations and searches for lower states under strain, in the DFT code (257 atoms): 260 s on one H100.", "DD-r²SCAN relaxation and search for lower states of the perfect supercell, in the DFT code (256 atoms): 47 s on one H200.", "DD-r²SCAN relaxation and search for lower states, in the DFT code (257 atoms): 52 s on one H100.", "r²SCAN relaxation and search for lower states, in the DFT code (257 atoms): 217 s on 16 vCPUs (AMD EPYC)."]}